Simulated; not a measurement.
{"formula": "La3YCu2O8", "space_group": "P4mm", "property": "effective masses", "method": {"name": "r²SCAN without spin–orbit coupling or phonons, as the bare bands' conductivity masses, averaged over each edge's carriers at 300 K", "program": "The DFT code and BoltzTraP2 26.3.1", "known_error": "We have no test on magnets, whose masses depend strongly on the functional."}, "notes": ["A carrier's mass is the harmonic mean over directions.", "The distance to the next band is the least at one k-point, among the states within 0.1 eV of the edge.", "The moments are held in their order, which a real crystal may have lost at 300 K. Another order, even of nearly the same energy, can halve or double a heavy mass.", "Values are capped at 50 mₑ. A heavier mass is only rough, and the interpolation's noise can make it far too light.", "The remaining notes are on the crystal's structure and ground state.", "r²SCAN can choose the wrong magnetic order, or give one to a crystal that really has none."], "caution": "Some of these results are doubtful; see the notes after them.", "structure": {"cell": {"a": 3.952, "c": 12.393}, "sites": [["La", "1a", 0, 0, 0], ["La", "1a", 0, 0, 0.3035], ["La", "1b", 0.5, 0.5, 0.5125], ["Y", "1b", 0.5, 0.5, 0.8048], ["Cu", "1a", 0, 0, 0.6671], ["Cu", "1b", 0.5, 0.5, 0.1518], ["O", "2c", 0.5, 0, 0.1515], ["O", "2c", 0.5, 0, 0.4078], ["O", "2c", 0.5, 0, 0.665], ["O", "2c", 0.5, 0, 0.8953]], "relaxed_in": "r²SCAN", "starting_structure": "a guess, made by putting other elements into another crystal's structure, and relaxing or resizing it with learned potentials"}, "values": {"electron_mass_mₑ": 0.78, "electron_masses_by_direction_mₑ": {"in the ab plane": 0.52, "along c": "over 50"}, "electron_density_of_states_mass_mₑ": 1.5, "effective_density_of_conduction_states_at_300_K_per_cm3": 4.5e+19, "distance_to_the_next_conduction_band_of_its_spin_eV": 0.19, "hole_mass_mₑ": 0.52, "hole_masses_by_direction_mₑ": {"in the ab plane": 0.35, "along c": "over 50"}, "hole_density_of_states_mass_mₑ": 1.8, "effective_density_of_valence_states_at_300_K_per_cm3": 6e+19, "distance_to_the_next_valence_band_of_its_spin_eV": 0.09}, "ground_state": {"method": "r²SCAN", "program": "dft", "energy_above_hull_meV_per_atom": 17, "magnetic_order": "antiferromagnetic"}, "notes_on_the_results": {"notes": ["Electrons: 0.52 mₑ in the ab plane and 73000 along c, with a harmonic mean of 0.78. Their density-of-states mass, with all bands and valleys, is 1.47 mₑ. At the edge's own wavevector, the next band of its spin lies 0.20 eV higher. Among the states within 0.1 eV of the edge, that vertical distance falls to about 0.19 eV.", "Holes: 0.35 mₑ in the ab plane and 5400 along c, with a harmonic mean of 0.52. Their density-of-states mass, with all bands and valleys, is 1.79 mₑ. At the edge's own wavevector, the next band of its spin lies 0.11 eV lower. Among the states within 0.1 eV of the edge, that vertical distance falls to about 0.09 eV.", "The gap of these bands, 0.11 eV, is well under HSE06's, 2.17, but HSE06 can overstate the gaps of such compounds, so either may be the nearer.", "The magnetic cell is twice as large as the crystal's primitive cell. That folds the bands, so the next band can be the same one, brought from another wavevector.", "The remaining notes are on the crystal's structure and ground state.", "Without a U, the gap in r²SCAN of a compound with moments on an open d shell can be several times too narrow."]}, "run_times": {"this_property": ["r²SCAN single point with band energies, 6 runs (28 atoms, 100 k-points, spin-polarised): from 66 s (bands at 38 k-points) to 6.2 min (bands at 249 k-points) on 16 vCPUs, summing to 20 min.", "BoltzTraP2, band interpolation and Boltzmann transport (28 atoms, 12 bands, 654 irreducible k-points): 13 s on 4 vCPUs (Intel Xeon).", "Together these used 5.3 vCPU-hours."]}}